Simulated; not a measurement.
{"formula": "ZnAlCr4S8", "space_group": "F-43m", "property": "magnetic ground state among collinear orders", "method": {"name": "r²SCAN", "program": "dft", "known_error": "On metals of V to Ni other than oxides and halides in our tests, it told rightly whether a magnet has a net moment or is an antiferromagnet in 82 of 96, made strong magnets' net moments 14% too large on average, and gave moments to 13 of 22 that have no magnetic order. Its competing phases and elements may have used one too. Put on one zero, their energies agreed within 0.13 meV per atom in nine of ten, but about one magnetic run in fifty ended in another state."}, "notes": ["The moments are spins alone, and a site's is that within a sphere whose radius is about 0.4 of its atom's shortest bond.", "A label such as S1 counts that element's sites, in the structure's order.", "The polarisation is averaged over about 0.1 eV.", "Moments that are too large can reverse the polarisation's sign, as they do in iron.", "In our tests r²SCAN made most magnetic metals' net moments too large, a few by over half. A weak moment can be several times too large, and even a large one may not be real.", "Without a U, r²SCAN can turn an insulating sulfide or selenide with moments into a metal, as r²SCAN did GaV₄S₈ in our tests, though most such metals had no gap in HSE06 either."], "caution": "Some of these results are doubtful; see the notes after them.", "structure": {"cell": {"a": 10.011}, "sites": [["Zn", "4a", 0, 0, 0], ["Al", "4c", 0.25, 0.25, 0.25], ["Cr", "16e", 0.6266, 0.6266, 0.6266], ["S", "16e", 0.3819, 0.3819, 0.3819], ["S", "16e", 0.8659, 0.8659, 0.8659]], "relaxed_in": "r²SCAN", "starting_structure": "a guess, made by putting other elements into another crystal's structure, and relaxing or resizing it with learned potentials"}, "values": {"magnetic_order": "ferromagnetic", "kind_of_order_is_decided_in_this_method": true, "net_moment_μB_per_formula_unit": 12.63, "magnetisation_T": 0.59, "site_moments_μB": {"Cr": 2.88, "S1": -0.04, "S2": -0.07}, "spin_polarisation_at_fermi_level_percent": 77, "list_of_orders": [{"order": "parallel spins", "energy_meV_per_magnetic_atom": 0}, {"order": "spins opposed in 2/3 of the Cr–Cr pairs at 3.49 Å, 2/3 at 3.59 Å and 2/3 at 6.13 Å", "energy_meV_per_magnetic_atom": 22}, {"order": "spins opposed in none of the Cr–Cr pairs at 3.49 Å, half at 3.59 Å and half at 6.13 Å", "energy_meV_per_magnetic_atom": 36}, {"order": "spins opposed in none of the Cr–Cr pairs at 3.49 Å, 2/3 at 3.59 Å and 2/3 at 6.13 Å", "energy_meV_per_magnetic_atom": 39}]}, "ground_state": {"method": "r²SCAN", "program": "dft", "energy_above_hull_meV_per_atom": 20}, "notes_on_the_results": {"notes": ["By their coarse meshes of k-points, the list's energies can be several meV off.", "This is the lowest state found from seven collinear starts. The list's distances and energies, per Cr, are from rougher runs with fewer k-points, on the structure relaxed from parallel spins. With the two compared states relaxed and with the full k-points, the best other state lies 23 meV per Cr higher. The list leaves out further states, from +44 up.", "The ground state's Fermi level lies about 0.8 eV above a gap of about 0.9 eV, with 1 electron between them for every 14 atoms."]}}